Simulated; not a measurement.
{"material": "amorphous La₅₉Si₄₁ oxynitride with 24% N", "family": "silicate, aluminate and oxynitride glasses", "design": {"Al": 0, "Mg": 0, "Sr": 0, "La": 59, "Y": 0, "Sc": 0, "Ta": 0, "Ti": 0, "nitrogen": 24}, "nominal_atomic_percent": {"La": 23.39, "Si": 16.25, "O": 45.87, "N": 14.48}, "method": "One small cell of this glass, which a learned potential quenched from the melt. r²SCAN in the DFT code relaxed the atoms without spin, in a cell whose volume the potential had set, and HSE06 was run on the result. A gap lies between a cell's highest filled and lowest empty levels at Γ, so tail and defect states count. The formation energy is from the elements' crystals and O₂ and N₂ molecules, with no correction. The quench is many orders of magnitude faster than any real melt's, and the glass has no hydrogen or pores, so a deposited film may be denser or lighter. This composition may crystallise, unmix or lose nitrogen when it is really melted.", "check_against_measurements": "None of these values has been checked against measurements.", "atoms_in_the_cell": {"La": 19, "N": 11, "O": 38, "Si": 13}, "shows_crystalline_order": false, "formation_energy_ev_per_atom": -2.958, "r2scan_gap_ev": 3.633, "hse06_gap_ev": 4.613, "relaxation": {"converged": true, "steps": 10, "energy_change_ev": -0.232, "largest_force_left_ev_per_angstrom": 0.026}, "structure_from_the_learned_potential": {"cubic_cell_side_angstrom": 10.695, "positions_angstrom": {"La": [[0.681, 4.285, 4.419], [7.855, 6.635, 6.99], [4.628, 4.184, 5.133], [8.145, 3.87, 2.487], [10.268, 0.985, 3.336], [1.031, 1.633, 7.118], [1.403, 7.451, 6.216], [8.136, 3.106, 6.553], [6.054, 6.026, 0.235], [4.188, 2.863, 1.391], [5.436, 9.485, 2.06], [3.24, 0.329, 4.839], [10.637, 3.472, 10.665], [9.601, 8.062, 2.893], [2.265, 6.081, 1.958], [9.584, 9.686, 9.545], [3.349, 5.159, 8.65], [3.726, 8.96, 8.815], [6.999, 10.232, 6.174]], "N": [[7.053, 1.278, 10.145], [5.513, 10.394, 4.261], [1.733, 7.648, 8.579], [4.777, 2.858, 9.228], [10.168, 5.745, 8.906], [6.678, 1.331, 2.252], [2.772, 0.851, 8.666], [1.525, 4.827, 7.012], [5.398, 0.384, 7.935], [10.277, 7.573, 10.67], [9.329, 9.849, 4.454]], "O": [[9.612, 5.097, 6.33], [9.498, 0.485, 6.862], [5.96, 8.095, 6.608], [3.138, 8.328, 1.706], [6.637, 4.836, 6.155], [6.709, 7.46, 2.121], [9.684, 8.497, 6.879], [3.209, 0.111, 2.431], [2.913, 4.588, 3.565], [7.519, 9.745, 8.617], [0.175, 4.156, 2.124], [7.446, 3.646, 8.749], [1.254, 1.846, 4.726], [6.216, 5.098, 3.182], [6.848, 1.843, 5.079], [9.328, 2.983, 4.288], [4.652, 6.87, 9.306], [3.998, 5.024, 0.833], [8.409, 10.168, 1.008], [2.06, 2.18, 0.374], [5.431, 9.774, 10.363], [7.786, 6.956, 9.438], [6.414, 3.647, 0.512], [5.139, 7.272, 4.225], [9.073, 2.021, 1.225], [0.594, 6.781, 3.911], [3.906, 6.271, 6.364], [0.284, 0.968, 9.624], [10.26, 3.216, 8.052], [0.779, 9.681, 2.382], [1.59, 5.575, 10.383], [4.649, 2.226, 3.721], [7.889, 6.919, 4.376], [0.993, 9.981, 6.029], [2.114, 10.121, 0.098], [3.742, 2.22, 6.639], [8.706, 5.336, 0.617], [3.492, 8.748, 5.915]], "Si": [[10.646, 4.756, 7.582], [10.037, 9.856, 5.992], [7.777, 0.987, 1.008], [0.752, 6.796, 9.619], [1.863, 0.902, 10.074], [6.53, 6.653, 3.555], [6.342, 10.649, 9.3], [4.228, 1.637, 8.136], [6.009, 1.263, 3.797], [2.248, 9.702, 1.704], [9.131, 6.386, 10.14], [4.649, 7.603, 5.782], [6.432, 2.874, 9.732]]}}, "structure_relaxed_by_dft": {"cubic_cell_side_angstrom": 10.695, "positions_angstrom": {"La": [[0.668, 4.239, 4.43], [7.775, 6.488, 7.103], [4.567, 4.176, 5.147], [8.145, 3.89, 2.558], [10.265, 0.946, 3.377], [1.038, 1.646, 7.136], [1.417, 7.401, 6.284], [8.084, 2.99, 6.636], [6.094, 6.054, 0.231], [4.164, 2.979, 1.472], [5.408, 9.535, 2.012], [3.257, 0.327, 4.849], [10.616, 3.443, 10.687], [9.638, 8.0, 2.968], [2.189, 6.075, 1.92], [9.577, 9.609, 9.541], [3.37, 5.17, 8.735], [3.79, 8.974, 8.819], [7.043, 10.147, 6.113]], "N": [[7.109, 1.416, 10.059], [5.524, 10.369, 4.229], [1.824, 7.591, 8.648], [4.78, 2.94, 9.168], [10.151, 5.775, 8.889], [6.639, 1.285, 2.188], [2.814, 0.889, 8.656], [1.452, 4.803, 6.965], [5.465, 0.507, 7.851], [10.373, 7.506, 0.066], [9.3, 9.786, 4.494]], "O": [[9.499, 4.979, 6.384], [9.514, 0.492, 6.817], [5.97, 8.025, 6.622], [3.119, 8.314, 1.687], [6.598, 4.704, 6.149], [6.635, 7.493, 2.145], [9.676, 8.491, 6.924], [3.205, 0.085, 2.452], [2.919, 4.484, 3.417], [7.54, 9.826, 8.579], [0.123, 4.281, 2.113], [7.364, 3.935, 8.8], [1.292, 1.843, 4.701], [6.142, 5.092, 3.133], [6.968, 1.756, 5.008], [9.349, 2.969, 4.28], [4.764, 6.895, 9.247], [3.972, 5.105, 0.732], [8.391, 10.218, 0.896], [2.068, 2.19, 0.36], [5.455, 9.921, 10.313], [7.871, 7.131, 9.532], [6.347, 3.685, 0.551], [5.114, 7.215, 4.274], [9.057, 2.054, 1.279], [0.633, 6.768, 3.969], [3.875, 6.252, 6.379], [0.319, 0.904, 9.607], [10.233, 3.186, 8.118], [0.774, 9.661, 2.362], [1.551, 5.448, 10.351], [4.701, 2.219, 3.759], [7.873, 6.808, 4.339], [1.004, 9.966, 6.002], [2.179, 10.14, 0.103], [3.707, 2.258, 6.611], [8.651, 5.345, 0.622], [3.511, 8.741, 5.955]], "Si": [[10.597, 4.714, 7.592], [10.054, 9.825, 6.018], [7.771, 1.038, 0.943], [0.776, 6.742, 9.633], [1.895, 0.903, 10.064], [6.482, 6.632, 3.541], [6.382, 0.074, 9.231], [4.246, 1.7, 8.098], [6.042, 1.236, 3.769], [2.245, 9.692, 1.7], [9.156, 6.406, 10.193], [4.643, 7.572, 5.818], [6.409, 3.008, 9.731]]}}, "run_times": ["a learned potential's quench at 7 K/ps in LAMMPS, 4 melts to a run, 4 runs (401 atoms): 4,186 to 4,914 s each on 4 vCPUs (AMD EPYC).", "a learned potential's quench of 6 small cells in LAMMPS (83 atoms): 253 s on 4 vCPUs (AMD EPYC).", "r²SCAN relaxation, 6 runs (78 to 83 atoms): 34 to 195 s each on 16 vCPUs (AMD EPYC, Intel Xeon).", "r²SCAN single point, 6 runs (78 to 83 atoms): 7 to 21 s each on 16 vCPUs (AMD EPYC, Intel Xeon).", "HSE06 single point, 6 runs (78 to 83 atoms): 15 to 76 s each on 16 vCPUs (AMD EPYC, Intel Xeon)."]}